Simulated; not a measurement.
{"formula": "La3CBi", "space_group": "Pnma", "property": "Bader charges", "method": {"name": "r²SCAN+rVV10, with Bader's analysis of the density", "program": "our DFT code", "known_error": "In our tests on over 100 crystals, our DFT code's and VASP's mean charges of an element differed by 0.01 e in the median, and by about 0.3 e at most, in perchlorates, where our DFT code's match a calculation with all the electrons."}, "notes": ["Sites are numbered by element in the order of the structure's list, and are given only where an element's atoms differ by 0.05 e or more.", "A Bader charge is not an oxidation state: in a salt it's usually smaller, and in an alloy it also counts how the atoms share the space.", "Our own script averages the atoms' charges, and gives any maximum of the density on a bond between two like atoms of a non-metal or metalloid to those atoms.", "Electrons between the atoms, as in an electride, count as an atom's unless the density has a maximum there.", "The values leave out spin–orbit coupling."], "structure": {"cell": {"a": 8.692, "b": 4.23, "c": 15.323}, "sites": [["La", "4c", 0.0238, 0.25, 0.0986], ["La", "4c", 0.1797, 0.25, 0.5034], ["La", "4c", 0.2876, 0.25, 0.7997], ["C", "4c", 0.1515, 0.25, 0.94], ["Bi", "4c", 0.4154, 0.25, 0.17]], "relaxed_in": "r²SCAN+rVV10", "starting_structure": "a guess, made by putting other elements into another crystal's structure, and relaxing or resizing it with learned potentials"}, "values": {"mean_charges_e": {"La": 1.24, "C": -2.02, "Bi": -1.69}, "charges_of_unlike_sites_e": {"La1": 1.26, "La2": 1.18, "La3": 1.27}, "mean_basin_volumes_Å3": {"La": 26.0, "C": 19.9, "Bi": 43.1}}, "ground_state": {"method": "r²SCAN+rVV10", "program": "our DFT code", "energy_above_hull_meV_per_atom": 0, "magnetic_order": "none"}, "run_times": {"this_property": ["Our DFT code, r²SCAN+rVV10 single point with Bader charges (20 atoms, 180 k-points): 31 s on 16 vCPUs (AMD EPYC)."]}}